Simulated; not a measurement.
{"series": "Ordered monolayers: R = ethyl; bare Cu(111); 3.64 molecules per nm²", "what_changes": "the head", "about": "These values are gathered from the members' own records, and the series may have further members that aren't given here. A pair of members is compared in the methods that have both. The methods disagree on it if two put it in opposite orders, each by more than any stated margin, and it's otherwise too close to tell if one is within that margin. Signs are counted likewise. A percentage is null where the mean size is within the margin. Agreement between methods doesn't show that they're right.", "quantities": [{"quantity": "the energy of the equation, per molecule, in eV", "methods_and_checks": ["Plane-wave PAW DFT in VASP 6.6.1, at 0 K with no vibrations. rev-vdW-DF2 relaxed the structures, and r²SCAN+rVV10, optB88-vdW and BEEF-vdW are single points on those. These calculations missed our marks against measured monolayers, as their changes of work function are off by 69 to 87%, mostly too negative, and their energies are unchecked. A second, harder search of 55 random layers found a packing over 0.1 eV lower for 3 of them, by up to 0.3 eV (16%). It moved their changes of work function, which depend strongly on the packing, by about 0.14 eV (12%) on average, and by up to 1.6 eV."], "members": [{"member": "R–COOH → RCOO* + ½ H₂", "rev-vdW-DF2": -0.7, "r²SCAN+rVV10": -0.91, "optB88-vdW": -0.85, "BEEF-vdW": -0.46}, {"member": "R–PO(OH)₂ → RPO₃H* + ½ H₂", "rev-vdW-DF2": -1.41, "r²SCAN+rVV10": -1.72, "optB88-vdW": -1.58, "BEEF-vdW": -0.93}, {"member": "R–SH → RS* + ½ H₂", "rev-vdW-DF2": -1.18, "r²SCAN+rVV10": -1.42, "optB88-vdW": -1.21, "BEEF-vdW": -0.79}], "agreement": {"margin": 0.1, "all methods": {"on_each_member's_sign": {"agree": 3, "disagree": 0}, "on_each_pair's_order": {"agree": 3, "disagree": 0}}, "r²SCAN+rVV10 against rev-vdW-DF2": {"on_each_member's_sign": {"agree": 3, "disagree": 0}, "on_each_pair's_order": {"agree": 3, "disagree": 0}, "mean_difference": -0.253, "mean_absolute_difference_as_percent_of_the_mean_size": 23.1, "mean_absolute_difference_in_changes_between_members_as_percent_of_their_mean_size": 14.1}, "optB88-vdW against rev-vdW-DF2": {"on_each_member's_sign": {"agree": 3, "disagree": 0}, "on_each_pair's_order": {"agree": 3, "disagree": 0}, "mean_difference": -0.117, "mean_absolute_difference_as_percent_of_the_mean_size": 10.6, "mean_absolute_difference_in_changes_between_members_as_percent_of_their_mean_size": 19.7}, "BEEF-vdW against rev-vdW-DF2": {"on_each_member's_sign": {"agree": 3, "disagree": 0}, "on_each_pair's_order": {"agree": 3, "disagree": 0}, "mean_difference": 0.37, "mean_absolute_difference_as_percent_of_the_mean_size": 33.7, "mean_absolute_difference_in_changes_between_members_as_percent_of_their_mean_size": 33.8}}}, {"quantity": "the change of work function, in eV", "methods_and_checks": ["Plane-wave PAW DFT in VASP 6.6.1, at 0 K with no vibrations. rev-vdW-DF2 relaxed the structures, and r²SCAN+rVV10, optB88-vdW and BEEF-vdW are single points on those. These calculations missed our marks against measured monolayers, as their changes of work function are off by 69 to 87%, mostly too negative, and their energies are unchecked. A second, harder search of 55 random layers found a packing over 0.1 eV lower for 3 of them, by up to 0.3 eV (16%). It moved their changes of work function, which depend strongly on the packing, by about 0.14 eV (12%) on average, and by up to 1.6 eV."], "members": [{"member": "R–COOH → RCOO* + ½ H₂", "rev-vdW-DF2": -1.01, "r²SCAN+rVV10": -1.06, "optB88-vdW": -0.95, "BEEF-vdW": -0.84}, {"member": "R–PO(OH)₂ → RPO₃H* + ½ H₂", "rev-vdW-DF2": -1.02, "r²SCAN+rVV10": -1.07, "optB88-vdW": -0.97, "BEEF-vdW": -0.88}, {"member": "R–SH → RS* + ½ H₂", "rev-vdW-DF2": -1.1, "r²SCAN+rVV10": -1.15, "optB88-vdW": -1.05, "BEEF-vdW": -0.93}], "agreement": {"margin": 0.3, "all methods": {"on_each_member's_sign": {"agree": 3, "disagree": 0}, "on_each_pair's_order": {"agree": 0, "disagree": 0, "too_close_to_tell": 3}}, "r²SCAN+rVV10 against rev-vdW-DF2": {"on_each_member's_sign": {"agree": 3, "disagree": 0}, "on_each_pair's_order": {"agree": 0, "disagree": 0, "too_close_to_tell": 3}, "mean_difference": -0.05, "mean_absolute_difference_as_percent_of_the_mean_size": 4.8, "mean_absolute_difference_in_changes_between_members_as_percent_of_their_mean_size": null}, "optB88-vdW against rev-vdW-DF2": {"on_each_member's_sign": {"agree": 3, "disagree": 0}, "on_each_pair's_order": {"agree": 0, "disagree": 0, "too_close_to_tell": 3}, "mean_difference": 0.0533, "mean_absolute_difference_as_percent_of_the_mean_size": 5.1, "mean_absolute_difference_in_changes_between_members_as_percent_of_their_mean_size": null}, "BEEF-vdW against rev-vdW-DF2": {"on_each_member's_sign": {"agree": 3, "disagree": 0}, "on_each_pair's_order": {"agree": 0, "disagree": 0, "too_close_to_tell": 3}, "mean_difference": 0.16, "mean_absolute_difference_as_percent_of_the_mean_size": 15.3, "mean_absolute_difference_in_changes_between_members_as_percent_of_their_mean_size": null}}}]}